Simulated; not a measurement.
{"series": "Adsorption of the compounds MCl5 on hydroxylated anatase TiO₂(001), with 4.7 terminal OH per nm²", "what_changes": "the central atom M", "about": "These values are gathered from the members' own records, and the series may have further members that aren't given here. A pair of members is compared in the methods that have both. The methods disagree on it if two put it in opposite orders, each by more than any stated margin, and it's otherwise too close to tell if one is within that margin. Signs are counted likewise. A percentage is null where the mean size is within the margin. Agreement between methods doesn't show that they're right.", "quantities": [{"quantity": "adsorption energy, in eV", "methods_and_checks": ["Plane-wave PAW DFT, with one adsorbate in a periodic slab's cell. A learned potential proposed the poses, r²SCAN+rVV10 relaxed the best, and the other functionals took its lowest structure, which they relaxed again on metals and left as it was elsewhere, so another form may be lower in them. Each value is for the lowest structure found in which the adsorbate stays whole, counted from the clean slab and the free adsorbate, and is negative for binding. A member that reacted in every start, or in effect in its lowest structure, is missing. Reactions weren't searched for and no barrier was calculated, so a member with no remark on a lower product may be only metastable too. Members can also differ in their cell, as each one's coverage shows, and unlike surfaces in their slab's thickness and in how fully they're ended."], "members": [{"member": "NbCl5", "note": "0.8 per nm²; Nb bonded to the surface's O at 2.17 Å, hydrogen-bonded; its class is unchecked against measurements", "r²SCAN+rVV10": -1.43, "rev-vdW-DF2": -1.17, "RPBE-D3": -1.24, "HSE06-D3": -1.6, "ωB97M-V": -1.5}, {"member": "MoCl5", "note": "0.8 per nm²; Mo bonded to the surface's O at 1.80 Å, hydrogen-bonded, with 1 Mo–Cl bond much stretched, with 1 Ti–O and 1 O–H bonds of the slab opened; its class is unchecked against measurements; its own record has a doubt", "r²SCAN+rVV10": -1.85, "rev-vdW-DF2": -1.51, "RPBE-D3": -1.67, "HSE06-D3": -2.14, "ωB97M-V": -2.04}, {"member": "TaCl5", "note": "0.8 per nm²; Ta bonded to the surface's O at 2.14 Å, hydrogen-bonded; its class is unchecked against measurements", "r²SCAN+rVV10": -1.57, "rev-vdW-DF2": -1.28, "RPBE-D3": -1.33, "HSE06-D3": -1.76, "ωB97M-V": -1.65}, {"member": "WCl5", "note": "0.8 per nm²; W bonded to the surface's O at 1.82 Å, hydrogen-bonded, with 1 Ti–O and 1 O–H bonds of the slab opened; its class is unchecked against measurements", "r²SCAN+rVV10": -2.02, "rev-vdW-DF2": -1.67, "RPBE-D3": -1.7, "HSE06-D3": -2.32, "ωB97M-V": -2.21}], "agreement": {"margin": 0.05, "all methods": {"on_each_member's_sign": {"agree": 4, "disagree": 0}, "on_each_pair's_order": {"agree": 5, "disagree": 0, "too_close_to_tell": 1}}, "rev-vdW-DF2 against r²SCAN+rVV10": {"on_each_member's_sign": {"agree": 4, "disagree": 0}, "on_each_pair's_order": {"agree": 6, "disagree": 0}, "mean_difference": 0.31, "mean_absolute_difference_as_percent_of_the_mean_size": 18.0, "mean_absolute_difference_in_changes_between_members_as_percent_of_their_mean_size": 15.6}, "RPBE-D3 against r²SCAN+rVV10": {"on_each_member's_sign": {"agree": 4, "disagree": 0}, "on_each_pair's_order": {"agree": 5, "disagree": 0, "too_close_to_tell": 1}, "mean_difference": 0.233, "mean_absolute_difference_as_percent_of_the_mean_size": 13.5, "mean_absolute_difference_in_changes_between_members_as_percent_of_their_mean_size": 22.9}, "HSE06-D3 against r²SCAN+rVV10": {"on_each_member's_sign": {"agree": 4, "disagree": 0}, "on_each_pair's_order": {"agree": 6, "disagree": 0}, "mean_difference": -0.237, "mean_absolute_difference_as_percent_of_the_mean_size": 13.8, "mean_absolute_difference_in_changes_between_members_as_percent_of_their_mean_size": 23.9}, "ωB97M-V against r²SCAN+rVV10": {"on_each_member's_sign": {"agree": 4, "disagree": 0}, "on_each_pair's_order": {"agree": 6, "disagree": 0}, "mean_difference": -0.132, "mean_absolute_difference_as_percent_of_the_mean_size": 7.7, "mean_absolute_difference_in_changes_between_members_as_percent_of_their_mean_size": 22.9}}}]}